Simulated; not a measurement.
{"series": "Adsorption of SiMe3(NHSiMe3) on wurtzite ZnO(10-10)", "what_changes": "how the surface is ended", "about": "These values are gathered from the members' own records, and the series may have further members that aren't given here. A pair of members is compared in the methods that have both. The methods disagree on it if two put it in opposite orders, each by more than any stated margin, and it's otherwise too close to tell if one is within that margin. Signs are counted likewise. A percentage is null where the mean size is within the margin. Agreement between methods doesn't show that they're right.", "quantities": [{"quantity": "adsorption energy, in eV", "methods_and_checks": ["Plane-wave PAW DFT, with one adsorbate in a periodic slab's cell. A learned potential proposed the poses, r²SCAN+rVV10 relaxed the best, and the other functionals took its lowest structure, which they relaxed again on metals and left as it was elsewhere, so another form may be lower in them. Each value is for the lowest structure found in which the adsorbate stays whole, counted from the clean slab and the free adsorbate, and is negative for binding. A member that reacted in every start, or in effect in its lowest structure, is missing. Reactions weren't searched for and no barrier was calculated, so a member with no remark on a lower product may be only metastable too. Members can also differ in their cell, as each one's coverage shows, and unlike surfaces in their slab's thickness and in how fully they're ended."], "members": [{"member": "bare wurtzite ZnO(10-10)", "note": "0.5 per nm²; N bonded to the surface's Zn at 2.13 Å, hydrogen-bonded; the search also met a lower product of a reaction, at -2.61 eV in r²SCAN+rVV10; its class is unchecked against measurements", "r²SCAN+rVV10": -1.74, "rev-vdW-DF2": -1.41, "RPBE-D3": -1.73, "HSE06-D3": -1.81, "ωB97M-V": -1.72}, {"member": "fluorinated wurtzite ZnO(10-10), with 11.9 F per nm²", "note": "0.5 per nm²; N bonded to the surface's Zn at 2.02 Å, with 1 Zn–O bond of the slab opened; counted from a metastable form of the clean slab; its class is unchecked against measurements", "r²SCAN+rVV10": -1.63, "rev-vdW-DF2": -1.46, "RPBE-D3": -1.59, "HSE06-D3": -1.63, "ωB97M-V": -1.61}, {"member": "hydroxylated wurtzite ZnO(10-10), with 3.0 terminal OH, 3.0 bridging OH and 3.0 H₂O per nm²", "note": "0.7 per nm²; hydrogen-bonded; its class is unchecked against measurements", "r²SCAN+rVV10": -0.97, "rev-vdW-DF2": -0.84, "RPBE-D3": -0.94, "HSE06-D3": -1.01, "ωB97M-V": -0.92}], "agreement": {"margin": 0.05, "all methods": {"on_each_member's_sign": {"agree": 3, "disagree": 0}, "on_each_pair's_order": {"agree": 2, "disagree": 0, "too_close_to_tell": 1}}, "rev-vdW-DF2 against r²SCAN+rVV10": {"on_each_member's_sign": {"agree": 3, "disagree": 0}, "on_each_pair's_order": {"agree": 2, "disagree": 0, "too_close_to_tell": 1}, "mean_difference": 0.21, "mean_absolute_difference_as_percent_of_the_mean_size": 14.5, "mean_absolute_difference_in_changes_between_members_as_percent_of_their_mean_size": 26.0}, "RPBE-D3 against r²SCAN+rVV10": {"on_each_member's_sign": {"agree": 3, "disagree": 0}, "on_each_pair's_order": {"agree": 3, "disagree": 0}, "mean_difference": 0.0267, "mean_absolute_difference_as_percent_of_the_mean_size": 1.8, "mean_absolute_difference_in_changes_between_members_as_percent_of_their_mean_size": 3.9}, "HSE06-D3 against r²SCAN+rVV10": {"on_each_member's_sign": {"agree": 3, "disagree": 0}, "on_each_pair's_order": {"agree": 3, "disagree": 0}, "mean_difference": -0.0367, "mean_absolute_difference_as_percent_of_the_mean_size": 2.5, "mean_absolute_difference_in_changes_between_members_as_percent_of_their_mean_size": 9.1}, "ωB97M-V against r²SCAN+rVV10": {"on_each_member's_sign": {"agree": 3, "disagree": 0}, "on_each_pair's_order": {"agree": 3, "disagree": 0}, "mean_difference": 0.03, "mean_absolute_difference_as_percent_of_the_mean_size": 2.1, "mean_absolute_difference_in_changes_between_members_as_percent_of_their_mean_size": 3.9}}}]}